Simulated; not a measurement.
{"series": "Wet etching by HF₂⁻, with 3 further water molecules: Ge–GeH₃, with H or GeH₃ on the centre", "what_changes": "the number of GeH₃ groups on the centre", "about": "These values are gathered from the members' own records, and the series may have further members that aren't given here. A pair of members is compared in the methods that have both. The methods disagree on it if two put it in opposite orders, each by more than any stated margin, and it's otherwise too close to tell if one is within that margin. Signs are counted likewise. A percentage is null where the mean size is within the margin. Agreement between methods doesn't show that they're right.", "quantities": [{"quantity": "the free-energy barrier at 25 °C, in kJ/mol, as the largest rise from the separate reactants, their complex or an intermediate", "methods_and_checks": ["Each cluster is a free molecule, whose name gives the bond that breaks after a dash, or as atoms 1 and 2 of its SMILES, and one step's rate isn't a film's etch rate. The functionals' values are def2-TZVPD single points by PySCF 2.15.1, in SMD water unless another continuum is named, on B3LYP-D4's structures, which a learned potential proposed, and with B3LYP-D4's vibrations. Any CCSD(T) is Psi4 1.11's DLPNO, with MP2's correction to the basis limit and ωB97M-V's solvation. The separate reactants are the cluster alone, and the etchant with its waters, each at 1 mol/L but for water, which is pure. Every method's barrier is along the path whose top is the lowest found by ωB97M-V, though it may start from a minimum beside that path, and every method's highest free energy is on that same path, which needn't be the lowest by the other methods. These calculations missed their check against measurements. ωB97M-V's barriers are 13 kJ/mol (17%) off on average for molecules in water, and order 49 of 53 clearly different pairs rightly, but its differences are about as far off as the measured ones are large. Against films' etch rates it's 27 kJ/mol (30%) off for Si, Ge and their compounds, and 44 (54%) too low for metals' oxides. It orders only 24 of 35 clear pairs of films rightly, and wrongly makes nitride faster than silica in dilute HF, and Ge slower than Si in H₂O₂."], "members": [{"member": "GeH₃–GeH₃", "note": "Direct. Its record lists a doubt.", "ωB97M-V": 154.9, "PBE0-D3(BJ)": 157.5, "r²SCAN-D4": 154.8, "LC-ωPBE-D3(BJ)": 175.9, "ωB97M-V in C-PCM": 150.9}, {"member": "GeH₂(GeH₃)–GeH₃", "note": "Direct. Its record lists a doubt.", "ωB97M-V": 155.6, "PBE0-D3(BJ)": 158.7, "r²SCAN-D4": 151.8, "LC-ωPBE-D3(BJ)": 172.6, "CCSD(T)": 170.3, "ωB97M-V in C-PCM": 160.4}, {"member": "GeH(GeH₃)₂–GeH₃", "note": "Direct.", "ωB97M-V": 166.0, "PBE0-D3(BJ)": 173.2, "r²SCAN-D4": 163.4, "LC-ωPBE-D3(BJ)": 187.3, "ωB97M-V in C-PCM": 166.0}, {"member": "Ge(GeH₃)₃–GeH₃", "note": "Direct.", "ωB97M-V": 179.4, "PBE0-D3(BJ)": 182.6, "r²SCAN-D4": 175.5, "LC-ωPBE-D3(BJ)": 199.8, "ωB97M-V in C-PCM": 187.7}], "agreement": {"margin": 4.0, "all methods": {"on_each_member's_sign": {"agree": 4, "disagree": 0}, "on_each_pair's_order": {"agree": 5, "disagree": 0, "too_close_to_tell": 1}}, "PBE0-D3(BJ) against ωB97M-V": {"on_each_member's_sign": {"agree": 4, "disagree": 0}, "on_each_pair's_order": {"agree": 5, "disagree": 0, "too_close_to_tell": 1}, "mean_difference": 4.02, "mean_absolute_difference_as_percent_of_the_mean_size": 2.5, "mean_absolute_difference_in_changes_between_members_as_percent_of_their_mean_size": 16.6}, "r²SCAN-D4 against ωB97M-V": {"on_each_member's_sign": {"agree": 4, "disagree": 0}, "on_each_pair's_order": {"agree": 5, "disagree": 0, "too_close_to_tell": 1}, "mean_difference": -2.6, "mean_absolute_difference_as_percent_of_the_mean_size": 1.6, "mean_absolute_difference_in_changes_between_members_as_percent_of_their_mean_size": 15.0}, "LC-ωPBE-D3(BJ) against ωB97M-V": {"on_each_member's_sign": {"agree": 4, "disagree": 0}, "on_each_pair's_order": {"agree": 5, "disagree": 0, "too_close_to_tell": 1}, "mean_difference": 19.9, "mean_absolute_difference_as_percent_of_the_mean_size": 12.2, "mean_absolute_difference_in_changes_between_members_as_percent_of_their_mean_size": 16.1}, "ωB97M-V in C-PCM against ωB97M-V": {"on_each_member's_sign": {"agree": 4, "disagree": 0}, "on_each_pair's_order": {"agree": 5, "disagree": 0, "too_close_to_tell": 1}, "mean_difference": 2.27, "mean_absolute_difference_as_percent_of_the_mean_size": 2.6, "mean_absolute_difference_in_changes_between_members_as_percent_of_their_mean_size": 49.7}}}, {"quantity": "the path's highest free energy above the separate reactants at 25 °C, in kJ/mol", "methods_and_checks": ["Each cluster is a free molecule, whose name gives the bond that breaks after a dash, or as atoms 1 and 2 of its SMILES, and one step's rate isn't a film's etch rate. The functionals' values are def2-TZVPD single points by PySCF 2.15.1, in SMD water unless another continuum is named, on B3LYP-D4's structures, which a learned potential proposed, and with B3LYP-D4's vibrations. Any CCSD(T) is Psi4 1.11's DLPNO, with MP2's correction to the basis limit and ωB97M-V's solvation. The separate reactants are the cluster alone, and the etchant with its waters, each at 1 mol/L but for water, which is pure. Every method's barrier is along the path whose top is the lowest found by ωB97M-V, though it may start from a minimum beside that path, and every method's highest free energy is on that same path, which needn't be the lowest by the other methods. These calculations missed their check against measurements. ωB97M-V's barriers are 13 kJ/mol (17%) off on average for molecules in water, and order 49 of 53 clearly different pairs rightly, but its differences are about as far off as the measured ones are large. Against films' etch rates it's 27 kJ/mol (30%) off for Si, Ge and their compounds, and 44 (54%) too low for metals' oxides. It orders only 24 of 35 clear pairs of films rightly, and wrongly makes nitride faster than silica in dilute HF, and Ge slower than Si in H₂O₂."], "members": [{"member": "GeH₃–GeH₃", "ωB97M-V": 154.9, "PBE0-D3(BJ)": 157.5, "r²SCAN-D4": 154.8, "LC-ωPBE-D3(BJ)": 175.9, "ωB97M-V in C-PCM": 150.9}, {"member": "GeH₂(GeH₃)–GeH₃", "ωB97M-V": 155.6, "PBE0-D3(BJ)": 158.7, "r²SCAN-D4": 151.8, "LC-ωPBE-D3(BJ)": 172.6, "CCSD(T)": 170.3, "ωB97M-V in C-PCM": 160.4}, {"member": "GeH(GeH₃)₂–GeH₃", "ωB97M-V": 166.0, "PBE0-D3(BJ)": 173.2, "r²SCAN-D4": 163.4, "LC-ωPBE-D3(BJ)": 187.3, "ωB97M-V in C-PCM": 166.0}, {"member": "Ge(GeH₃)₃–GeH₃", "ωB97M-V": 179.4, "PBE0-D3(BJ)": 182.6, "r²SCAN-D4": 175.5, "LC-ωPBE-D3(BJ)": 199.8, "ωB97M-V in C-PCM": 187.7}], "agreement": {"margin": 4.0, "all methods": {"on_each_member's_sign": {"agree": 4, "disagree": 0}, "on_each_pair's_order": {"agree": 5, "disagree": 0, "too_close_to_tell": 1}}, "PBE0-D3(BJ) against ωB97M-V": {"on_each_member's_sign": {"agree": 4, "disagree": 0}, "on_each_pair's_order": {"agree": 5, "disagree": 0, "too_close_to_tell": 1}, "mean_difference": 4.02, "mean_absolute_difference_as_percent_of_the_mean_size": 2.5, "mean_absolute_difference_in_changes_between_members_as_percent_of_their_mean_size": 16.6}, "r²SCAN-D4 against ωB97M-V": {"on_each_member's_sign": {"agree": 4, "disagree": 0}, "on_each_pair's_order": {"agree": 5, "disagree": 0, "too_close_to_tell": 1}, "mean_difference": -2.6, "mean_absolute_difference_as_percent_of_the_mean_size": 1.6, "mean_absolute_difference_in_changes_between_members_as_percent_of_their_mean_size": 15.0}, "LC-ωPBE-D3(BJ) against ωB97M-V": {"on_each_member's_sign": {"agree": 4, "disagree": 0}, "on_each_pair's_order": {"agree": 5, "disagree": 0, "too_close_to_tell": 1}, "mean_difference": 19.9, "mean_absolute_difference_as_percent_of_the_mean_size": 12.2, "mean_absolute_difference_in_changes_between_members_as_percent_of_their_mean_size": 16.1}, "ωB97M-V in C-PCM against ωB97M-V": {"on_each_member's_sign": {"agree": 4, "disagree": 0}, "on_each_pair's_order": {"agree": 5, "disagree": 0, "too_close_to_tell": 1}, "mean_difference": 2.27, "mean_absolute_difference_as_percent_of_the_mean_size": 2.6, "mean_absolute_difference_in_changes_between_members_as_percent_of_their_mean_size": 49.7}}}]}